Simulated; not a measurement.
{"title": "La dissolved in TaB₂", "series": ["Guests in TaB₂, on the Ta site", "La in conducting borides, oxides and phosphides, on a metal's site"], "method": "Plane-wave PAW DFT in our DFT code, in a neutral periodic cell of the ideal crystal, of fixed size, at 0 K, with no zero-point energy or spin–orbit coupling. The learned potential PET-OMat-S 1.0 proposed starting structures, and gives none of the values. r²SCAN relaxed them with quicker settings: a 2×2×2 k-mesh, a smearing of 0.2 eV, coarser grids, larger cores for a host's late metals, and plane waves that fade out around 390 eV. r²SCAN's energies are single points at those structures, on a 6×6×5 mesh (interpolated from a coarser one) with that cutoff at 390 eV and a search for lower electronic and magnetic states, and are extrapolated from a smearing of 0.1 eV to none. PBEsol, RPBE and optB86b-vdW gave single points on the coarse mesh, with spin only where r²SCAN has moments and with those structures stretched to each one's own lattice, and take r²SCAN's correction for the mesh. Tantalum has 13 valence electrons.", "definitions": "A solution energy is that of putting one guest atom in the crystal, and is positive where that costs energy. The guest comes from double hexagonal close-packed La. A removed host atom joins its own pure element (body-centred cubic Ta; α-rhombohedral B), so energies for different sites aren't for one equilibrium. A relaxation volume is by how much the defect would swell the crystal at a fixed shape (which the bulk modulus also assumes), from the cell's pressure. The strain energy is roughly what that swelling would take off the solution energy, and hasn't been taken off.", "known_errors": "These solution energies haven't been checked against measurements. In tests, a final mesh 1.6 times as dense moved 9 solution energies by 0.03 eV on average (0.9% of their size, and 0.06 eV at most). Cells of twice the size moved 15 solution energies by 0.05 eV on average (1.4% of their size, and 0.19 eV at most). VASP in our DFT code's place moved 9 solution energies by 0.01 eV on average (0.3% of their size, and 0.03 eV at most).", "host": {"name": "TaB₂", "structure": "AlB₂ type", "space_group": "P6/mmm (191)", "r²SCAN lattice constants, Å": [3.09, 3.09, 3.304], "r²SCAN bulk modulus, GPa": 315, "supercell": "192 sites, at least 12.36 Å from their images", "formation energy, eV per atom": {"r²SCAN": -0.68, "PBEsol": -0.71, "RPBE": -0.63, "optB86b-vdW": -0.66}, "r²SCAN mean Bader charges, e": {"Ta": 1.53, "B": -0.76}}, "sites": {"on the Ta site": {"solution energy, eV": {"against pure Ta": {"r²SCAN": 3.68, "PBEsol": 3.42, "RPBE": 3.2, "optB86b-vdW": 3.16}}, "agreement": "r²SCAN, PBEsol, RPBE and optB86b-vdW put it from 3.16 to 3.68 eV, a spread of 14% of r²SCAN's value.", "in r²SCAN": {"guest's nearest atoms' distances, Å": {"B": [2.53, 2.53, 2.53, 2.53, 2.53, 2.53, 2.53, 2.53, 2.53, 2.53, 2.53, 2.53], "Ta": [3.13, 3.13, 3.13, 3.13, 3.13, 3.13]}, "guest's Bader charge, e": 1.13, "guest's Bader volume, Å³": 14.7, "guest's moment, μB": 0.0, "relaxation volume, Å³": 13.2, "those distances in the perfect crystal, Å": {"B": [2.43, 2.43, 2.43, 2.43, 2.43, 2.43, 2.43, 2.43, 2.43, 2.43, 2.43, 2.43], "Ta": [3.09, 3.09, 3.09, 3.09, 3.09, 3.09]}, "guest's distance from the site, Å": 0.0, "largest move of a host atom, Å": 0.11, "strain energy of the fixed cell, eV": 0.1, "atoms around the guest (x y z from it, Å)": "B -1.59 0.92 -1.75; B -1.59 0.92 1.75; B -1.59 -0.92 1.75; B -1.59 -0.92 -1.75; B 1.59 0.92 1.75; B 0.00 -1.83 -1.75; B 1.59 -0.92 -1.75; B 1.59 0.92 -1.75; B 1.59 -0.92 1.75; B 0.00 1.83 1.75; B 0.00 1.83 -1.75; B 0.00 -1.83 1.75; Ta -3.13 0.00 -0.01; Ta 3.13 0.00 0.01; Ta -1.57 -2.71 0.00; Ta 1.57 -2.71 -0.01; Ta -1.56 2.71 0.00; Ta 1.57 2.71 -0.01; Ta 0.00 0.00 3.36; Ta 0.00 0.00 -3.37"}}}, "notes_on_the_results": {"doubts": ["In r²SCAN this ideal crystal would gain by forming vacancies at any chemical potentials, so a real one probably differs from it, and nothing is given for an equilibrium."]}, "run_times": ["r²SCAN relaxation of the perfect supercell, in our DFT code (192 atoms): 106 s on 16 vCPUs (AMD EPYC).", "r²SCAN single points at the full cutoff, on the fine mesh with a search for lower electronic states, and on the coarse mesh, in our DFT code (192 atoms): 793 s on 16 vCPUs (AMD EPYC).", "single points in PBEsol, RPBE, optB86b-vdW, in our DFT code (192 atoms): 202 s on 8 vCPUs (AMD EPYC).", "relaxations of a reference crystal or molecule in each functional, in our DFT code, 8 runs (1 to 36 atoms): 5 to 49 s each on 8 vCPUs (AMD EPYC).", "a search for single sites' forms with the learned potential PET-OMat-S 1.0, which only proposes structures (192 atoms): 90 s on 4 vCPUs (AMD EPYC).", "r²SCAN relaxations of one site, in our DFT code (192 atoms): 104 s on 8 vCPUs (AMD EPYC 9755).", "r²SCAN single points at the full cutoff, on the fine mesh with a search for lower electronic states, and on the coarse mesh, in our DFT code (192 atoms): 32 s on one H100.", "single points in PBEsol, RPBE, optB86b-vdW, in our DFT code (192 atoms): 11 s on one H100."]}